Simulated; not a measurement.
{"material": "Pnma YCuS₂(001) on P-3m1 BaMg₂As₂(0001)", "family": "junctions of semiconductors and insulators", "design": {"substrate": "BaMg2As2", "film": "YCuS2", "fit": 1}, "method": "One abrupt interface between two stoichiometric slabs in vacuum, at 0 K, with the film strained to the substrate. Indices are on the axes of each space group's standard setting. Each crystal was relaxed beforehand in r²SCAN+rVV10 in VASP. The learned potential PET-MAD ranked its faces and endings, and with D3 chose the arrangement, and but for magnetic metals and some other magnets set the film's thinning and inner displacements and each slab's far face, which DFT holds as they are. r²SCAN+rVV10 in our DFT code (PAW, 480 eV, dipole correction) relaxed up to 6 Å on each side of the interface, and the same atoms of each slab alone, for up to three pairs of endings. The values are those of the pair with the highest work of separation less the cost of its two cuts, which is the potential's less what the bare slabs gain in DFT. Band edges are those of the unstrained bulk crystals in HSE06, plus any spin–orbit shift from r²SCAN in VASP, lined up by the atoms' potentials in each slab's middle, and followed to the interface along any field there.", "check_against_measurements": {"summary": "The valence offsets were compared with published measurements on 103 pairs, whatever face was measured, and the conduction offsets on 40, many of them derived from measured gaps. They were 0.91 and 0.93 eV off (root mean square). Half of the valence offsets were within 0.38 eV, but 19 missed by over 1 eV, and the worst by 3.9 eV. Sorted afterwards, those with a face that is said to be made neutral by a partly filled plane, or with a warning of a field, did no better than predicting no change, and those with a gap of over 6 eV were about 1.2 eV off. The work and the dipole are unchecked. About a fifth of the library was added after this comparison: most of its magnets, ordered alloys and semimetals, every crystal of over 24 atoms, and those with Pr, Nd or a noble gas.", "properties": {"valence offset": {"bar": "missed, with a mean error in a change of 0.92 eV, against a bar of 0.35 and 1.76 for predicting no change", "least_change_taken_as_resolved": "0.95 eV"}, "conduction offset": {"bar": "missed, with a mean error in a change of 0.70 eV, against a bar of 0.35 and 1.42 for predicting no change", "least_change_taken_as_resolved": "0.95 eV"}}}, "warnings": ["Nothing tests how far the two crystals would react in time, or whether this interface could be grown. Other faces, endings or oxygen contents can give very different values."], "caution": "Some of these results are doubtful; see the notes after them.", "substrate": {"formula": "BaMg2As2", "space_group": "P-3m1", "lattice_lengths_A": [4.468, 4.468, 7.729], "face": "(0001)", "cells_in_the_ending": 1, "outer_planes_before_relaxing": "Mg, As at 0.8 Å, Ba at 2.9 Å", "on_the_relaxed_bare_face": "each element's outermost atom lies at a depth of 0.0 Å for Mg, 0.6 Å for As and 2.8 Å for Ba", "hse06_gap_eV": 1.57, "r2scan_rvv10_gap_without_spin_orbit_coupling_eV": 1.4, "spin_orbit_coupling_included": true, "bare_ionisation_energy_eV": 4.26, "bare_electron_affinity_eV": 2.69}, "film": {"formula": "YCuS2", "space_group": "Pnma", "lattice_lengths_A": [13.398, 3.93, 6.229], "face": "(001)", "cells_in_the_ending": 1, "outer_planes_before_relaxing": "Cu, S₂ at 0.8 Å, Y₂ at 2.3 Å (the cut goes through a plane of S₄, and leaves it partly filled, with S₂)", "on_the_relaxed_bare_face": "each element's outermost atom lies at a depth of 0.0 Å for Cu, 0.3 Å for S and 1.8 Å for Y", "note": "The lattice lengths are the unstrained crystal's, and the bare levels the strained film's.", "hse06_gap_eV": 2.65, "r2scan_rvv10_gap_without_spin_orbit_coupling_eV": 1.89, "spin_orbit_coupling_included": true, "bare_ionisation_energy_eV": 6.18, "bare_electron_affinity_eV": 3.53}, "fit": "2 cells of YCuS₂(001) on 6 of BaMg₂As₂(0001), with [010] along [1-100], in 103.7 Å² and 186 atoms; the film is strained by +0.1% and −1.5% in the plane and +0.6% along its normal", "values": {"valence_offset_eV": -1.67, "conduction_offset_eV": -0.59, "work_of_separation_J_per_m2": 0.57, "shortest_distance_across_A": 2.36, "interface_dipole_eV": 0.25, "alignment": "staggered (type II), with the lower conduction edge in YCuS₂ and the higher valence edge in BaMg₂As₂"}, "standard_errors": {}, "definitions": {"valence_offset_eV": "The film's valence edge less the substrate's.", "conduction_offset_eV": "The film's conduction edge less the substrate's.", "work_of_separation_J_per_m2": "The energy to part the interface into two relaxed slabs, with the film still strained.", "shortest_distance_across_A": "The shortest distance between an atom of the substrate and one of the film.", "interface_dipole_eV": "How far joining raises the film's levels against the substrate's, from where a common vacuum level puts them."}, "search": ["the learned potential PET-MAD, with D3's dispersion, relaxed 32 placings, and has a work of separation of 0.65 J/m² for this one", "BaMg₂As₂ ends, before relaxing and in one cell of its face, in Mg, As at 0.8 Å, Ba at 2.9 Å", "YCuS₂ ends, before relaxing and in one cell of its face, in Cu, S₂ at 0.8 Å, Y₂ at 2.3 Å (the cut goes through a plane of S₄, and leaves it partly filled, with S₂)"], "other_endings": [], "bonding": "shortest distance across 2.36 Å (Cu–As, the film's atom first); contacts within 1.17 times their covalent radii and 0.7 Å of both atoms' shortest: Cu–As 1.9 per nm² at 2.36–2.44 Å, S–Mg 2.9 per nm² at 2.59–2.77 Å, Cu–Mg 2.9 per nm² at 2.69–2.93 Å", "structure": {"cell_A": [[0.0, 7.739, 0.0], [-13.404, 0.0, 0.0], [0.0, 0.0, 56.0]], "symbols": "Mg As Ba As Mg Mg As Ba As Mg Mg As Ba As Mg Mg As Ba As Mg Mg As Ba As Mg Mg As Ba As Mg Mg As Ba As Mg Mg As Ba As Mg Mg As Ba As Mg Mg As Ba As Mg Mg As Ba As Mg Mg As Ba As Mg Mg As Ba As Mg Mg As Ba As Mg Mg As Ba As Mg Mg As Ba As Mg Mg As Ba As Mg Mg As Ba As Mg Cu S S Y Y Cu S S S S Cu Y Y Cu S S S S Cu Y Y Cu S S S S Cu Y Y Cu S S S S Cu Y Y Cu S S S S Cu Y Y S S Cu Cu S S Y Y Cu S S S S Cu Y Y Cu S S S S Cu Y Y Cu S S S S Cu Y Y Cu S S S S Cu Y Y Cu S S S S Cu Y Y S S Cu", "substrate_atoms": 90, "positions_from_the_learned_potential_A": [[-6.71, 1.29, 6.61], [-8.94, 2.58, 7.19], [-8.93, 0.0, 9.38], [-6.7, 1.29, 11.49], [-8.94, 2.58, 12.29], [-6.7, 1.29, 14.19], [-8.94, 2.58, 14.98], [-8.94, -0.0, 17.1], [-6.7, 1.29, 19.22], [-8.94, 2.58, 20.02], [-6.7, 1.29, 21.91], [-8.94, 2.58, 22.71], [-8.97, 7.73, 24.84], [-6.76, 1.34, 26.9], [-9.2, 2.52, 27.66], [-8.94, 5.16, 6.61], [-11.17, 6.45, 7.19], [-11.17, 3.87, 9.38], [-8.94, 5.16, 11.49], [-11.17, 6.45, 12.29], [-8.94, 5.16, 14.19], [-11.17, 6.45, 14.98], [-11.17, 3.87, 17.1], [-8.94, 5.16, 19.22], [-11.17, 6.45, 20.02], [-8.94, 5.16, 21.91], [-11.17, 6.45, 22.71], [-11.17, 3.87, 24.85], [-8.84, 5.15, 26.89], [-11.08, 6.36, 27.89], [-2.24, 1.29, 6.61], [-4.47, 2.58, 7.19], [-4.47, 0.0, 9.38], [-2.23, 1.29, 11.49], [-4.47, 2.58, 12.29], [-2.23, 1.29, 14.19], [-4.47, 2.58, 14.98], [-4.47, -0.0, 17.1], [-2.23, 1.29, 19.22], [-4.47, 2.58, 20.02], [-2.23, 1.29, 21.91], [-4.47, 2.58, 22.71], [-4.47, 0.02, 24.85], [-2.29, 1.31, 27.11], [-4.53, 2.66, 27.66], [-4.47, 5.16, 6.61], [-6.71, 6.45, 7.19], [-6.7, 3.87, 9.38], [-4.47, 5.16, 11.49], [-6.7, 6.45, 12.29], [-4.47, 5.16, 14.19], [-6.7, 6.45, 14.98], [-6.7, 3.87, 17.1], [-4.47, 5.16, 19.22], [-6.7, 6.45, 20.02], [-4.47, 5.16, 21.91], [-6.7, 6.45, 22.71], [-6.68, 3.9, 24.82], [-4.4, 5.19, 26.98], [-6.54, 6.55, 27.72], [-11.17, 1.29, 6.61], [-0.0, 2.58, 7.19], [-13.4, 0.0, 9.38], [-11.17, 1.29, 11.49], [0.0, 2.58, 12.29], [-11.17, 1.29, 14.19], [0.0, 2.58, 14.98], [0.0, 0.0, 17.1], [-11.17, 1.29, 19.22], [0.0, 2.58, 20.02], [-11.17, 1.29, 21.91], [0.0, 2.58, 22.71], [-0.02, 7.7, 24.84], [-11.27, 1.21, 26.81], [-0.0, 2.56, 27.61], [-0.0, 5.16, 6.61], [-2.24, 6.45, 7.19], [-2.23, 3.87, 9.38], [0.0, 5.16, 11.49], [-2.23, 6.45, 12.29], [0.0, 5.16, 14.19], [-2.23, 6.45, 14.98], [-2.23, 3.87, 17.1], [0.0, 5.16, 19.22], [-2.23, 6.45, 20.02], [0.0, 5.16, 21.91], [-2.23, 6.45, 22.71], [-2.22, 3.86, 24.86], [-13.35, 5.15, 27.07], [-2.18, 6.46, 27.64], [-0.86, 5.43, 49.39], [-13.1, 7.37, 49.0], [-3.04, 5.43, 49.11], [-12.17, 5.43, 47.3], [-2.29, 7.37, 47.56], [-6.51, 7.37, 46.24], [-11.02, 7.37, 45.92], [-0.94, 5.43, 45.84], [-7.6, 5.44, 45.86], [-4.32, 7.37, 45.81], [-13.16, 7.36, 45.03], [-8.85, 7.37, 44.3], [-5.24, 5.43, 44.22], [-0.94, 5.43, 43.49], [-9.77, 5.44, 42.74], [-6.52, 7.36, 42.71], [-13.22, 7.37, 42.68], [-3.07, 5.44, 42.66], [-7.65, 5.43, 41.9], [-11.95, 5.42, 41.15], [-2.14, 7.37, 41.11], [-6.44, 7.35, 40.36], [-11.02, 7.35, 39.6], [-0.86, 5.43, 39.57], [-7.57, 5.43, 39.55], [-4.32, 7.35, 39.52], [-13.14, 7.35, 38.76], [-8.84, 7.37, 38.02], [-5.25, 5.42, 37.97], [-0.95, 5.44, 37.23], [-9.77, 5.44, 36.47], [-6.52, 7.36, 36.44], [-13.22, 7.37, 36.41], [-3.07, 5.44, 36.39], [-7.64, 5.44, 35.65], [-11.94, 5.44, 34.92], [-2.14, 7.37, 34.84], [-6.42, 7.36, 34.12], [-11.0, 7.38, 33.32], [-0.89, 5.44, 33.26], [-7.64, 5.43, 33.29], [-4.31, 7.37, 33.17], [-13.19, 7.37, 32.89], [-8.92, 7.36, 31.62], [-5.46, 5.41, 31.82], [-10.07, 5.43, 30.25], [-6.45, 7.3, 30.21], [-8.18, 4.79, 29.13], [-0.86, 1.57, 49.39], [-13.1, 3.5, 49.0], [-3.04, 1.56, 49.11], [-12.17, 1.56, 47.3], [-2.29, 3.5, 47.56], [-6.51, 3.5, 46.24], [-11.02, 3.5, 45.92], [-0.94, 1.56, 45.84], [-7.6, 1.57, 45.86], [-4.32, 3.5, 45.81], [-13.16, 3.5, 45.03], [-8.85, 3.5, 44.3], [-5.24, 1.56, 44.22], [-0.94, 1.56, 43.49], [-9.77, 1.57, 42.74], [-6.52, 3.49, 42.71], [-13.22, 3.5, 42.68], [-3.07, 1.57, 42.66], [-7.65, 1.56, 41.9], [-11.95, 1.55, 41.15], [-2.14, 3.5, 41.11], [-6.44, 3.48, 40.36], [-11.02, 3.48, 39.6], [-0.86, 1.56, 39.57], [-7.57, 1.56, 39.55], [-4.32, 3.48, 39.52], [-13.14, 3.48, 38.76], [-8.84, 3.5, 38.02], [-5.25, 1.55, 37.97], [-0.95, 1.57, 37.23], [-9.77, 1.57, 36.47], [-6.52, 3.49, 36.44], [-13.22, 3.5, 36.41], [-3.07, 1.57, 36.39], [-7.64, 1.57, 35.66], [-11.95, 1.56, 34.93], [-2.13, 3.5, 34.85], [-6.43, 3.49, 34.12], [-11.03, 3.49, 33.34], [-0.89, 1.56, 33.26], [-7.66, 1.55, 33.31], [-4.31, 3.46, 33.18], [-13.21, 3.5, 32.89], [-8.95, 3.5, 31.7], [-5.51, 1.56, 31.82], [-9.6, 1.58, 30.03], [-6.5, 3.53, 30.15], [-7.34, 1.48, 29.27]], "relaxed_positions_A": [[-6.71, 1.29, 6.61], [-8.94, 2.58, 7.19], [-8.93, 0.0, 9.38], [-6.7, 1.29, 11.49], [-8.94, 2.58, 12.29], [-6.7, 1.29, 14.19], [-8.94, 2.58, 14.98], [-8.94, 0.0, 17.1], [-6.7, 1.29, 19.22], [-8.94, 2.58, 20.02], [-6.7, 1.29, 21.91], [-8.94, 2.58, 22.71], [-8.97, 7.74, 24.82], [-6.77, 1.35, 26.91], [-9.17, 2.53, 27.65], [-8.94, 5.16, 6.61], [-11.17, 6.45, 7.19], [-11.17, 3.87, 9.38], [-8.94, 5.16, 11.49], [-11.17, 6.45, 12.29], [-8.94, 5.16, 14.19], [-11.17, 6.45, 14.98], [-11.17, 3.87, 17.1], [-8.94, 5.16, 19.22], [-11.17, 6.45, 20.02], [-8.94, 5.16, 21.91], [-11.17, 6.45, 22.71], [-11.18, 3.87, 24.84], [-8.83, 5.16, 26.91], [-11.09, 6.38, 27.87], [-2.24, 1.29, 6.61], [-4.47, 2.58, 7.19], [-4.47, 0.0, 9.38], [-2.23, 1.29, 11.49], [-4.47, 2.58, 12.29], [-2.23, 1.29, 14.19], [-4.47, 2.58, 14.98], [-4.47, 0.0, 17.1], [-2.23, 1.29, 19.22], [-4.47, 2.58, 20.02], [-2.23, 1.29, 21.91], [-4.47, 2.58, 22.71], [-4.46, 0.01, 24.84], [-2.29, 1.3, 27.15], [-4.53, 2.64, 27.64], [-4.47, 5.16, 6.61], [-6.71, 6.45, 7.19], [-6.7, 3.87, 9.38], [-4.47, 5.16, 11.49], [-6.7, 6.45, 12.29], [-4.47, 5.16, 14.19], [-6.7, 6.45, 14.98], [-6.7, 3.87, 17.1], [-4.47, 5.16, 19.22], [-6.7, 6.45, 20.02], [-4.47, 5.16, 21.91], [-6.7, 6.45, 22.71], [-6.67, 3.89, 24.79], [-4.4, 5.19, 27.0], [-6.55, 6.55, 27.69], [-11.17, 1.29, 6.61], [-0.0, 2.58, 7.19], [-13.4, 0.0, 9.38], [-11.17, 1.29, 11.49], [0.0, 2.58, 12.29], [-11.17, 1.29, 14.19], [0.0, 2.58, 14.98], [0.0, 0.0, 17.1], [-11.17, 1.29, 19.22], [0.0, 2.58, 20.02], [-11.17, 1.29, 21.91], [0.0, 2.58, 22.71], [-0.02, 7.69, 24.84], [-11.27, 1.21, 26.83], [-0.0, 2.55, 27.62], [-0.0, 5.16, 6.61], [-2.24, 6.45, 7.19], [-2.23, 3.87, 9.38], [0.0, 5.16, 11.49], [-2.23, 6.45, 12.29], [0.0, 5.16, 14.19], [-2.23, 6.45, 14.98], [-2.23, 3.87, 17.1], [0.0, 5.16, 19.22], [-2.23, 6.45, 20.02], [0.0, 5.16, 21.91], [-2.23, 6.45, 22.71], [-2.21, 3.86, 24.86], [-13.35, 5.14, 27.08], [-2.18, 6.44, 27.64], [-0.86, 5.44, 49.41], [-13.1, 7.37, 49.02], [-3.04, 5.43, 49.12], [-12.16, 5.44, 47.32], [-2.28, 7.37, 47.58], [-6.51, 7.37, 46.26], [-11.01, 7.37, 45.93], [-0.94, 5.44, 45.86], [-7.6, 5.44, 45.87], [-4.32, 7.37, 45.82], [-13.16, 7.37, 45.05], [-8.85, 7.38, 44.31], [-5.23, 5.44, 44.23], [-0.94, 5.44, 43.51], [-9.77, 5.44, 42.75], [-6.52, 7.37, 42.73], [-13.22, 7.37, 42.7], [-3.07, 5.44, 42.67], [-7.65, 5.44, 41.91], [-11.95, 5.42, 41.17], [-2.13, 7.38, 41.12], [-6.43, 7.35, 40.38], [-11.01, 7.35, 39.62], [-0.86, 5.43, 39.59], [-7.56, 5.43, 39.57], [-4.31, 7.35, 39.54], [-13.13, 7.36, 38.78], [-8.83, 7.37, 38.03], [-5.24, 5.42, 37.99], [-0.94, 5.44, 37.24], [-9.77, 5.44, 36.49], [-6.52, 7.37, 36.46], [-13.22, 7.37, 36.43], [-3.07, 5.44, 36.4], [-7.64, 5.44, 35.66], [-11.93, 5.44, 34.9], [-2.14, 7.38, 34.84], [-6.43, 7.37, 34.12], [-10.99, 7.39, 33.34], [-0.88, 5.44, 33.26], [-7.63, 5.44, 33.32], [-4.32, 7.38, 33.2], [-13.19, 7.37, 32.9], [-8.9, 7.37, 31.59], [-5.45, 5.42, 31.82], [-10.09, 5.44, 30.28], [-6.45, 7.31, 30.23], [-8.21, 4.84, 29.16], [-0.86, 1.57, 49.41], [-13.1, 3.5, 49.02], [-3.04, 1.56, 49.12], [-12.16, 1.57, 47.32], [-2.28, 3.5, 47.58], [-6.51, 3.5, 46.26], [-11.01, 3.5, 45.93], [-0.94, 1.57, 45.86], [-7.6, 1.57, 45.87], [-4.32, 3.5, 45.82], [-13.16, 3.5, 45.05], [-8.85, 3.51, 44.31], [-5.23, 1.57, 44.23], [-0.94, 1.57, 43.51], [-9.77, 1.57, 42.75], [-6.52, 3.5, 42.73], [-13.22, 3.5, 42.7], [-3.07, 1.57, 42.67], [-7.65, 1.57, 41.91], [-11.95, 1.55, 41.17], [-2.13, 3.51, 41.12], [-6.43, 3.48, 40.38], [-11.01, 3.48, 39.62], [-0.86, 1.56, 39.59], [-7.56, 1.56, 39.57], [-4.31, 3.48, 39.54], [-13.13, 3.49, 38.78], [-8.83, 3.5, 38.03], [-5.24, 1.55, 37.99], [-0.94, 1.57, 37.24], [-9.77, 1.57, 36.49], [-6.52, 3.5, 36.46], [-13.22, 3.5, 36.43], [-3.07, 1.57, 36.4], [-7.64, 1.56, 35.66], [-11.94, 1.56, 34.92], [-2.13, 3.51, 34.85], [-6.44, 3.49, 34.12], [-11.02, 3.49, 33.37], [-0.88, 1.57, 33.26], [-7.64, 1.56, 33.32], [-4.31, 3.48, 33.21], [-13.21, 3.51, 32.9], [-8.93, 3.5, 31.69], [-5.49, 1.57, 31.8], [-9.58, 1.59, 30.03], [-6.53, 3.55, 30.19], [-7.32, 1.48, 29.28]], "largest_force_eV_per_A": 0.066}, "notes_on_the_results": {"warnings": ["YCuS₂'s bare levels, and so the dipole, are those of its partly filled plane, and may be far from a real surface's. So may the line-up, where the crystals hardly bond.", "The crystals have begun to react or mix, and the values include that. These atoms have lost at least half of their shortest bonds to their own crystal, and are bonded to the other: 1 S of YCuS₂ (from Cu to Mg)."]}, "run_times": ["structure search with the learned potential PET-MAD and D3 (186 atoms): 309 s on 16 vCPUs (AMD EPYC).", "r²SCAN+rVV10 potentials and edges of a bulk crystal in our DFT code, 2 runs (5 to 16 atoms): 4 to 5 s each on 16 vCPUs (AMD EPYC).", "HSE06 band edges of a bulk crystal in our DFT code, 2 runs (5 to 16 atoms): 6 to 10 s each on 16 vCPUs (AMD EPYC).", "r²SCAN+rVV10 relaxation of a slab in our DFT code, 3 runs (90 to 186 atoms): 67 to 885 s each on 16 vCPUs (AMD EPYC, Intel Xeon).", "r²SCAN+rVV10 single point of a slab in our DFT code, 3 runs (90 to 186 atoms): 133 to 558 s each on 16 vCPUs (AMD EPYC, Intel Xeon)."]}